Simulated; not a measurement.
{"material": "Pm-3m Cu₃Au(100) on P6₃/mmc SrCuAs(10-10)", "family": "metals on semiconductors and insulators", "design": {"substrate": "SrCuAs", "film": "Cu3Au", "fit": 1}, "method": "One abrupt interface between two stoichiometric slabs in vacuum, at 0 K, with the film strained to the substrate. Indices are on the axes of each space group's standard setting. Each crystal was relaxed beforehand in r²SCAN+rVV10 in VASP. The learned potential PET-MAD ranked its faces and endings, and with D3 chose the arrangement, and but for magnetic metals and some other magnets set the film's thinning and inner displacements and each slab's far face, which DFT holds as they are. r²SCAN+rVV10 in our DFT code (PAW, 480 eV, dipole correction) relaxed up to 6 Å on each side of the interface, and the same atoms of each slab alone, for up to three pairs of endings. The values are those of the pair with the highest work of separation less the cost of its two cuts, which is the potential's less what the bare slabs gain in DFT. Band edges are those of the unstrained bulk crystals in HSE06, plus any spin–orbit shift from r²SCAN in VASP, lined up by the atoms' potentials in each slab's middle, and followed to the interface along any field there.", "check_against_measurements": {"summary": "The barriers were compared with published measurements on 249 pairs, whatever face was measured and with a pair's two barriers related by its measured gap, and were 0.45 eV off for electrons and 0.53 for holes (root mean square), with the largest misses on wide gaps. Their differences between two substrates under one metal beat predicting none, though for electrons only narrowly without the gaps of over 5 eV, but those between two metals on one substrate didn't: they were 0.44 eV off against 0.38, though 70% of those measured at 0.2 eV or more had the right sign. The works were compared with those of 62 pairs, mostly from liquid drops on ceramics or glass and then raised by 28% (the median by which the solid metals' calculated surface energies exceed their liquids' measured surface tensions), and were 0.76 J/m² too high on average, most of all on nitrides, SiC and diamond, and their differences were worse than predicting none (1.04 against 0.54 J/m²). The dipole is unchecked. Where two metals' barriers were calculated to differ by 0.65 eV or more, the measured difference was typically a third of that, so a ranking of metals is the calculation's, and may not hold in real contacts. The 25 electron barriers that were calculated at 0.6 eV or less, with 1.5 eV or more for holes, were 0.5 eV too low on average. About a fifth of the library was added after this comparison: most of its magnets, ordered alloys and semimetals, every crystal of over 24 atoms, and those with Pr, Nd or a noble gas. Eleven electron barriers with those metals, seven of them Cr's, were then 0.77 eV off, or 0.43 without Cr on BN, which was 2.2 eV too low. Three more were stopped unfinished.", "properties": {"electron barrier": {"bar": "missed, with an error in a change of substrate of 0.63 eV, against a bar of 0.40 and 1.31 for predicting no change", "least_change_taken_as_resolved": "0.65 eV"}, "hole barrier": {"bar": "missed, with an error in a change of substrate of 0.80 eV, against a bar of 0.40 and 1.71 for predicting no change", "least_change_taken_as_resolved": "0.8 eV"}}, "failed": {"a barrier's change between two metals on one substrate": "an error of 0.44 eV, against a bar of 0.40 and 0.38 for predicting no change", "work of separation": "an error in a change of 1.04 J/m², against a bar of 0.45 and 0.54 for predicting no change"}}, "known_limit": "Against measurements of liquid metals on crystals with a gap, this method's works of separation did worse than predicting no change. They are those of ideal, clean faces, and can be many times the measured ones, above all on diamond, SiC and nitrides.", "warnings": ["Nothing tests how far the two crystals would react in time, or whether this interface could be grown. Other faces, endings or oxygen contents can give very different values."], "caution": "Some of these results are doubtful; see the notes after them.", "substrate": {"formula": "SrCuAs", "space_group": "P6_3/mmc", "lattice_lengths_A": [4.242, 4.242, 8.512], "face": "(10-10)", "cells_in_the_ending": 1, "outer_planes_before_relaxing": "Cu, As at 1.2 Å, Sr₂ at 2.4 Å", "on_the_relaxed_bare_face": "each element's outermost atom lies at a depth of 0.0 Å for Cu, 0.8 Å for As and 2.1 Å for Sr", "hse06_gap_eV": 0.52, "r2scan_rvv10_gap_without_spin_orbit_coupling_eV": 0.11, "spin_orbit_coupling_included": true, "bare_ionisation_energy_eV": 3.52, "bare_electron_affinity_eV": 3.0}, "film": {"formula": "Cu3Au", "space_group": "Pm-3m", "lattice_lengths_A": [3.726, 3.726, 3.726], "face": "(100)", "cells_in_the_ending": 1, "outer_planes_before_relaxing": "Cu₂, CuAu at 1.9 Å", "on_the_relaxed_bare_face": "each element's outermost atom lies at a depth of 0.0 Å for Cu and 1.8 Å for Au", "note": "The lattice lengths are the unstrained crystal's, and the bare levels the strained film's.", "bare_work_function_eV": 4.51}, "fit": "5 cells of Cu₃Au(100) on 2 of SrCuAs(10-10), with [02-1] along [1-210], in 72.2 Å² and 152 atoms; the film is strained by +2.2% and +1.8% in the plane and −2.7% along its normal", "values": {"electron_barrier_eV": 0.57, "hole_barrier_eV": -0.04, "work_of_separation_J_per_m2": 1.94, "shortest_distance_across_A": 2.33, "interface_dipole_eV": 0.94}, "standard_errors": {"electron_barrier_eV": 0.2, "hole_barrier_eV": 0.2, "interface_dipole_eV": 0.2}, "definitions": {"electron_barrier_eV": "The substrate's conduction edge less the Fermi level.", "hole_barrier_eV": "The Fermi level less the substrate's valence edge.", "work_of_separation_J_per_m2": "The energy to part the interface into two relaxed slabs, with the film still strained.", "shortest_distance_across_A": "The shortest distance between an atom of the substrate and one of the film.", "interface_dipole_eV": "How far joining raises the film's levels against the substrate's, from where a common vacuum level puts them.", "standard_errors": "Rough allowances for tied endings, a field in a slab, charge in r²SCAN's bands or a semimetal's gap on the k-mesh. They aren't statistical, and leave out the method's own error."}, "search": ["the learned potential PET-MAD, with D3's dispersion, relaxed 32 placings of 2 pairs of endings, and has a work of separation of 2.21 J/m² for this one", "SrCuAs ends, before relaxing and in one cell of its face, in Cu, As at 1.2 Å, Sr₂ at 2.4 Å", "Cu₃Au ends, before relaxing and in one cell of its face, in Cu₂, CuAu at 1.9 Å"], "other_endings": ["in the same DFT with Cu₃Au ending in CuAu, Cu₂ at 1.9 Å, which ranks 0.52 J/m² behind: electron barrier 0.70 eV, hole barrier −0.18 eV, dipole +1.17 eV and work of separation 1.42 J/m², with a bare work function of 4.87 eV for Cu₃Au and Cu–Cu nearest across (its joined cell's furthest atom, of Cu, moved 0.90 Å; less sure, for charge in r²SCAN's own bands and a negative barrier)"], "bonding": "shortest distance across 2.33 Å (Cu–Cu, the film's atom first); contacts within 1.17 times their covalent radii and 0.7 Å of both atoms' shortest: Cu–Cu 12.5 per nm² at 2.33–3.02 Å, Cu–As 6.9 per nm² at 2.37–2.62 Å, Au–Cu 4.2 per nm² at 2.62–2.77 Å, Cu–Sr 9.7 per nm² at 3.02–3.53 Å", "structure": {"cell_A": [[8.484, 0.0, 0.0], [0.0, 8.512, 0.0], [0.0, 0.0, 50.4]], "symbols": "Cu As Sr Sr Cu As Cu As Sr Sr Cu As Cu As Sr Sr Cu As Cu As Sr Sr Cu As Cu As Sr Sr Cu As Cu As Sr Sr As Cu Cu As Sr Sr Cu As Cu As Sr Sr Cu As Cu As Sr Sr Cu As Cu As Sr Sr Cu As Cu As Sr Sr Cu As Cu As Sr Sr As Cu Cu Au Cu Cu Cu Au Cu Cu Cu Au Cu Cu Cu Au Cu Cu Cu Au Cu Cu Cu Au Cu Cu Cu Au Cu Cu Cu Au Cu Cu Cu Au Cu Cu Cu Au Cu Cu Cu Au Cu Cu Cu Au Cu Cu Cu Au Cu Cu Cu Au Cu Cu Cu Au Cu Cu Cu Au Cu Cu Cu Au Cu Cu Cu Au Cu Cu Cu Au Cu Cu Cu Au Cu Cu", "substrate_atoms": 72, "positions_from_the_learned_potential_A": [[2.12, 6.38, 7.26], [8.48, 6.38, 8.1], [2.12, 0.02, 9.37], [2.12, 4.23, 9.37], [4.24, 6.38, 10.54], [4.24, 2.13, 10.49], [2.12, 2.13, 11.76], [2.12, 6.38, 11.75], [0.0, 0.0, 12.98], [0.0, 4.26, 12.98], [2.12, 6.38, 14.2], [2.12, 2.13, 14.2], [0.0, 2.13, 15.43], [0.0, 6.38, 15.43], [2.12, 0.0, 16.65], [2.12, 4.26, 16.65], [4.24, 6.38, 17.88], [4.24, 2.13, 17.88], [2.12, 2.13, 19.1], [2.12, 6.38, 19.1], [0.0, 0.0, 20.33], [0.0, 4.26, 20.33], [2.12, 6.38, 21.55], [2.12, 2.13, 21.55], [0.0, 2.13, 22.78], [0.0, 6.38, 22.78], [2.13, 0.0, 23.98], [2.13, 4.25, 23.99], [4.25, 6.39, 25.21], [4.23, 2.13, 25.23], [2.13, 2.06, 26.44], [2.13, 6.42, 26.37], [0.05, 8.37, 27.64], [0.08, 4.34, 27.53], [2.12, 1.95, 28.9], [8.36, 2.2, 29.62], [6.36, 6.38, 7.26], [4.24, 6.38, 8.1], [6.37, 0.02, 9.37], [6.36, 4.23, 9.37], [8.48, 6.38, 10.54], [0.0, 2.13, 10.49], [6.36, 2.13, 11.76], [6.36, 6.38, 11.75], [4.24, 0.0, 12.98], [4.24, 4.26, 12.98], [6.36, 6.38, 14.2], [6.36, 2.13, 14.2], [4.24, 2.13, 15.43], [4.24, 6.38, 15.43], [6.36, 0.0, 16.65], [6.36, 4.26, 16.65], [8.48, 6.38, 17.88], [8.48, 2.13, 17.88], [6.36, 2.13, 19.1], [6.36, 6.38, 19.1], [4.24, 0.0, 20.33], [4.24, 4.26, 20.33], [6.36, 6.38, 21.55], [6.36, 2.13, 21.55], [4.24, 2.13, 22.78], [4.24, 6.38, 22.78], [6.36, 0.01, 24.01], [6.35, 4.26, 23.99], [0.0, 6.4, 25.18], [8.48, 2.11, 25.24], [6.34, 2.21, 26.42], [6.36, 6.37, 26.46], [4.31, 8.48, 27.71], [4.06, 4.36, 27.67], [6.18, 2.45, 28.82], [4.16, 2.34, 30.3], [0.62, 4.83, 42.99], [1.47, 7.38, 43.14], [2.32, 5.68, 41.33], [8.26, 6.53, 41.33], [0.62, 4.83, 39.53], [1.47, 7.38, 39.51], [2.32, 5.68, 37.72], [8.25, 6.53, 37.72], [0.62, 4.83, 35.91], [1.47, 7.38, 35.91], [2.29, 5.61, 34.16], [8.24, 6.53, 34.13], [0.58, 4.82, 32.38], [1.52, 7.32, 32.39], [2.7, 6.08, 30.39], [0.04, 6.31, 30.42], [2.32, 1.42, 42.99], [3.16, 3.98, 43.14], [4.02, 2.28, 41.33], [1.47, 3.13, 41.33], [2.32, 1.43, 39.53], [3.16, 3.98, 39.51], [4.01, 2.28, 37.72], [1.47, 3.13, 37.72], [2.32, 1.43, 35.91], [3.16, 3.98, 35.91], [4.02, 2.29, 34.09], [1.45, 3.13, 34.1], [2.3, 1.46, 32.39], [3.15, 3.97, 32.24], [2.99, 0.06, 30.45], [1.45, 3.94, 30.28], [5.71, 3.13, 42.99], [6.56, 5.68, 43.14], [7.41, 3.98, 41.33], [4.86, 4.83, 41.33], [5.71, 3.13, 39.53], [6.56, 5.68, 39.51], [7.41, 3.98, 37.72], [4.86, 4.83, 37.72], [5.71, 3.13, 35.91], [6.56, 5.68, 35.91], [7.38, 3.96, 34.08], [4.88, 4.79, 34.12], [5.7, 3.13, 32.31], [6.55, 5.75, 32.28], [7.28, 4.19, 30.39], [4.87, 4.79, 30.52], [7.41, 8.23, 42.99], [8.25, 2.27, 43.14], [0.63, 0.58, 41.33], [6.56, 1.42, 41.33], [7.41, 8.24, 39.53], [8.25, 2.28, 39.51], [0.62, 0.57, 37.72], [6.56, 1.43, 37.72], [7.41, 8.24, 35.91], [8.25, 2.28, 35.91], [0.6, 0.59, 34.1], [6.55, 1.44, 34.08], [7.41, 8.21, 32.38], [8.24, 2.29, 32.22], [0.58, 0.23, 30.62], [6.61, 0.52, 30.22], [4.02, 6.53, 42.99], [4.86, 0.57, 43.14], [5.72, 7.39, 41.33], [3.16, 8.23, 41.33], [4.01, 6.53, 39.53], [4.86, 0.57, 39.51], [5.71, 7.38, 37.72], [3.16, 8.24, 37.72], [4.01, 6.53, 35.91], [4.86, 0.57, 35.91], [5.72, 7.42, 34.12], [3.17, 8.29, 34.14], [3.99, 6.5, 32.55], [4.86, 0.6, 32.23], [6.5, 6.17, 28.95], [5.02, 7.2, 30.5]], "relaxed_positions_A": [[2.12, 6.38, 7.26], [8.48, 6.38, 8.1], [2.12, 0.02, 9.37], [2.12, 4.23, 9.37], [4.24, 6.38, 10.54], [4.24, 2.13, 10.49], [2.12, 2.13, 11.76], [2.12, 6.38, 11.75], [0.0, 0.0, 12.98], [0.0, 4.26, 12.98], [2.12, 6.38, 14.2], [2.12, 2.13, 14.2], [0.0, 2.13, 15.43], [0.0, 6.38, 15.43], [2.12, 0.0, 16.65], [2.12, 4.26, 16.65], [4.24, 6.38, 17.88], [4.24, 2.13, 17.88], [2.12, 2.13, 19.1], [2.12, 6.38, 19.1], [0.0, 0.0, 20.33], [0.0, 4.26, 20.33], [2.12, 6.38, 21.55], [2.12, 2.13, 21.55], [0.0, 2.13, 22.78], [0.0, 6.38, 22.78], [2.13, -0.0, 23.98], [2.13, 4.26, 23.99], [4.26, 6.4, 25.21], [4.24, 2.13, 25.22], [2.13, 2.05, 26.43], [2.14, 6.43, 26.37], [0.04, 8.37, 27.69], [0.1, 4.34, 27.53], [2.18, 1.99, 28.88], [8.43, 2.21, 29.65], [6.36, 6.38, 7.26], [4.24, 6.38, 8.1], [6.37, 0.02, 9.37], [6.36, 4.23, 9.37], [8.48, 6.38, 10.54], [0.0, 2.13, 10.49], [6.36, 2.13, 11.76], [6.36, 6.38, 11.75], [4.24, 0.0, 12.98], [4.24, 4.26, 12.98], [6.36, 6.38, 14.2], [6.36, 2.13, 14.2], [4.24, 2.13, 15.43], [4.24, 6.38, 15.43], [6.36, 0.0, 16.65], [6.36, 4.26, 16.65], [8.48, 6.38, 17.88], [8.48, 2.13, 17.88], [6.36, 2.13, 19.1], [6.36, 6.38, 19.1], [4.24, 0.0, 20.33], [4.24, 4.26, 20.33], [6.36, 6.38, 21.55], [6.36, 2.13, 21.55], [4.24, 2.13, 22.78], [4.24, 6.38, 22.78], [6.36, 0.0, 24.01], [6.36, 4.27, 24.0], [0.0, 6.41, 25.19], [8.49, 2.11, 25.23], [6.36, 2.18, 26.38], [6.37, 6.38, 26.46], [4.3, 8.48, 27.72], [4.08, 4.36, 27.68], [6.24, 2.43, 28.75], [4.22, 2.32, 30.31], [0.6, 4.81, 43.08], [1.45, 7.36, 43.23], [2.3, 5.67, 41.42], [8.23, 6.52, 41.42], [0.6, 4.81, 39.62], [1.45, 7.37, 39.6], [2.29, 5.67, 37.82], [8.23, 6.52, 37.82], [0.6, 4.81, 36.0], [1.45, 7.37, 36.0], [2.28, 5.6, 34.21], [8.23, 6.5, 34.21], [0.58, 4.79, 32.42], [1.5, 7.3, 32.45], [2.69, 6.11, 30.41], [0.07, 6.24, 30.44], [2.3, 1.41, 43.08], [3.14, 3.96, 43.23], [4.0, 2.26, 41.42], [1.45, 3.11, 41.42], [2.3, 1.41, 39.62], [3.14, 3.96, 39.6], [3.99, 2.26, 37.82], [1.45, 3.11, 37.82], [2.29, 1.41, 36.0], [3.14, 3.96, 36.0], [4.0, 2.29, 34.17], [1.44, 3.11, 34.16], [2.26, 1.45, 32.43], [3.15, 3.95, 32.29], [2.94, 0.07, 30.48], [1.49, 3.95, 30.31], [5.69, 3.11, 43.08], [6.54, 5.66, 43.23], [7.39, 3.96, 41.42], [4.84, 4.81, 41.42], [5.69, 3.11, 39.62], [6.54, 5.67, 39.6], [7.39, 3.96, 37.82], [4.84, 4.81, 37.82], [5.69, 3.11, 36.0], [6.54, 5.67, 36.0], [7.37, 3.94, 34.15], [4.86, 4.79, 34.18], [5.68, 3.13, 32.32], [6.55, 5.73, 32.34], [7.24, 4.16, 30.41], [4.84, 4.87, 30.56], [7.39, 8.22, 43.08], [8.23, 2.26, 43.23], [0.6, 0.56, 41.42], [6.54, 1.41, 41.42], [7.39, 8.22, 39.62], [8.23, 2.26, 39.6], [0.6, 0.56, 37.82], [6.54, 1.41, 37.82], [7.39, 8.22, 36.0], [8.23, 2.26, 36.0], [0.59, 0.59, 34.17], [6.52, 1.44, 34.16], [7.37, 8.19, 32.46], [8.21, 2.27, 32.26], [0.5, 0.19, 30.68], [6.55, 0.79, 30.44], [4.0, 6.52, 43.08], [4.84, 0.56, 43.23], [5.7, 7.37, 41.42], [3.14, 8.22, 41.42], [3.99, 6.52, 39.62], [4.84, 0.56, 39.6], [5.69, 7.37, 37.82], [3.14, 8.22, 37.82], [3.99, 6.52, 36.0], [4.84, 0.56, 36.0], [5.7, 7.39, 34.19], [3.15, 8.25, 34.22], [3.98, 6.51, 32.56], [4.79, 0.6, 32.34], [6.46, 6.11, 28.98], [5.08, 7.27, 30.53]], "largest_force_eV_per_A": 0.027}, "notes_on_the_results": {"warnings": ["The Fermi level has reached r²SCAN's own valence band, whose carriers hold it back, so the barriers are less sure. The edges are read just behind the relaxed atoms.", "A negative barrier's size isn't reliable, since the edges were corrected after the charge had settled, and the k-mesh misses the band's extremum. It means that there is little or no barrier, and that the other is about the gap.", "The joined cell has rearranged, moving an atom of Cu in Cu₃Au by 2.4 Å, and another search could end elsewhere."]}, "run_times": ["structure search with the learned potential PET-MAD and D3 (152 atoms): 326 s on 16 vCPUs (AMD EPYC).", "r²SCAN+rVV10 potentials and edges of a bulk crystal in our DFT code (6 atoms): 8 s on 16 vCPUs (AMD EPYC).", "HSE06 band edges of a bulk crystal in our DFT code (6 atoms): 10 s on 16 vCPUs (AMD EPYC).", "r²SCAN+rVV10 relaxation of a slab in our DFT code, 5 runs (72 to 152 atoms): 68 to 690 s each on 16 vCPUs (Intel Xeon).", "r²SCAN+rVV10 single point of a slab in our DFT code, 2 runs (152 atoms): 354 to 442 s each on 60 vCPUs (AMD EPYC, Intel Xeon).", "r²SCAN+rVV10 single point of a slab in our DFT code, 3 runs (72 to 80 atoms): 60 to 566 s each on 16 vCPUs (Intel Xeon)."]}